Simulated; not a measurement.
{"material": "F-43m BAs(110) on P2₁2₁2₁ BaGeO₃(001)", "family": "junctions of semiconductors and insulators", "design": {"substrate": "BaGeO3", "film": "BAs", "fit": 1}, "method": "One abrupt interface between two stoichiometric slabs in vacuum, at 0 K, with the film strained to the substrate. Indices are on the axes of each space group's standard setting. Each crystal was relaxed beforehand in r²SCAN+rVV10 in VASP. The learned potential PET-MAD ranked its faces and endings, and with D3 chose the arrangement, and but for magnetic metals and some other magnets set the film's thinning and inner displacements and each slab's far face, which DFT holds as they are. r²SCAN+rVV10 in our DFT code (PAW, 480 eV, dipole correction) relaxed up to 6 Å on each side of the interface, and the same atoms of each slab alone, for up to three pairs of endings. The values are those of the pair with the highest work of separation less the cost of its two cuts, which is the potential's less what the bare slabs gain in DFT. Band edges are those of the unstrained bulk crystals in HSE06, plus any spin–orbit shift from r²SCAN in VASP, lined up by the atoms' potentials in each slab's middle, and followed to the interface along any field there.", "check_against_measurements": {"summary": "The valence offsets were compared with published measurements on 103 pairs, whatever face was measured, and the conduction offsets on 40, many of them derived from measured gaps. They were 0.91 and 0.93 eV off (root mean square). Half of the valence offsets were within 0.38 eV, but 19 missed by over 1 eV, and the worst by 3.9 eV. Sorted afterwards, those with a face that is said to be made neutral by a partly filled plane, or with a warning of a field, did no better than predicting no change, and those with a gap of over 6 eV were about 1.2 eV off. The work and the dipole are unchecked. About a fifth of the library was added after this comparison: most of its magnets, ordered alloys and semimetals, every crystal of over 24 atoms, and those with Pr, Nd or a noble gas.", "properties": {"valence offset": {"bar": "missed, with a mean error in a change of 0.92 eV, against a bar of 0.35 and 1.76 for predicting no change", "least_change_taken_as_resolved": "0.95 eV"}, "conduction offset": {"bar": "missed, with a mean error in a change of 0.70 eV, against a bar of 0.35 and 1.42 for predicting no change", "least_change_taken_as_resolved": "0.95 eV"}}}, "known_limit": "Our DFT code often warns that a k-mesh, which is shifted off Γ, lacks the crystal's symmetry. For 107 bulk crystals with that warning, the HSE06 gaps were within 0.1 eV of VASP's. Its effect on the slabs is untested.", "warnings": ["Nothing tests how far the two crystals would react in time, or whether this interface could be grown. Other faces, endings or oxygen contents can give very different values."], "caution": "Some of these results are doubtful; see the notes after them.", "substrate": {"formula": "BaGeO3", "space_group": "P2_12_12_1", "lattice_lengths_A": [4.594, 5.7, 12.793], "face": "(001)", "cells_in_the_ending": 1, "outer_planes_before_relaxing": "O, Ba at 0.5 Å, GeO at 1.2 Å, O at 1.6 Å", "on_the_relaxed_bare_face": "each element's outermost atom lies at a depth of 0.0 Å for O, 0.4 Å for Ba and 1.1 Å for Ge", "hse06_gap_eV": 5.51, "r2scan_rvv10_gap_without_spin_orbit_coupling_eV": 4.32, "spin_orbit_coupling_included": true, "bare_ionisation_energy_eV": 6.62, "bare_electron_affinity_eV": 1.11}, "film": {"formula": "BAs", "space_group": "F-43m", "lattice_lengths_A": [4.78, 4.78, 4.78], "face": "(110)", "cells_in_the_ending": 1, "outer_planes_before_relaxing": "BAs, BAs at 1.7 Å", "on_the_relaxed_bare_face": "each element's outermost atom lies at a depth of 0.0 Å for As and 0.6 Å for B", "note": "The lattice lengths are the unstrained crystal's, and the bare levels the strained film's.", "hse06_gap_eV": 1.75, "r2scan_rvv10_gap_without_spin_orbit_coupling_eV": 1.34, "spin_orbit_coupling_included": true, "bare_ionisation_energy_eV": 5.36, "bare_electron_affinity_eV": 3.61}, "fit": "5 cells of BAs(110) on 3 of BaGeO₃(001), with [001] along [100], in 78.6 Å² and 230 atoms; the film is strained by +1.2% and −3.9% in the plane and +1.1% along its normal", "values": {"valence_offset_eV": 3.36, "conduction_offset_eV": -0.39, "work_of_separation_J_per_m2": 0.61, "shortest_distance_across_A": 1.45, "interface_dipole_eV": 2.1, "alignment": "straddling (type I), with the lower conduction edge in BAs and the higher valence edge in BAs"}, "standard_errors": {}, "definitions": {"valence_offset_eV": "The film's valence edge less the substrate's.", "conduction_offset_eV": "The film's conduction edge less the substrate's.", "work_of_separation_J_per_m2": "The energy to part the interface into two relaxed slabs, with the film still strained.", "shortest_distance_across_A": "The shortest distance between an atom of the substrate and one of the film.", "interface_dipole_eV": "How far joining raises the film's levels against the substrate's, from where a common vacuum level puts them."}, "search": ["the learned potential PET-MAD, with D3's dispersion, relaxed 32 placings, and has a work of separation of 0.66 J/m² for this one", "BaGeO₃ ends, before relaxing and in one cell of its face, in O, Ba at 0.5 Å, GeO at 1.2 Å, O at 1.6 Å", "BAs ends, before relaxing and in one cell of its face, in BAs, BAs at 1.7 Å"], "other_endings": [], "bonding": "shortest distance across 1.45 Å (B–O, the film's atom first); contacts within 1.17 times their covalent radii and 0.7 Å of both atoms' shortest: B–O 1.3 per nm² at 1.45 Å, As–Ba 6.4 per nm² at 3.21–3.71 Å", "structure": {"cell_A": [[4.594, 0.0, 0.0], [0.0, 17.1, 0.0], [0.0, 0.0, 56.0]], "symbols": "O Ba O Ge O O Ge O Ba O O Ba O Ge O O Ge O Ba O O Ba O Ge O O Ge O Ba O O Ba O Ge O O Ge O Ba O O Ba O Ge O O Ge O Ba O O Ba O Ge O O Ge O Ba O O Ba O Ge O O Ge O Ba O O Ba O Ge O O Ge O Ba O O Ba O Ge O O Ge O Ba O B As B As B As B As B As B As B As B As B As B As B As B As B As B As B As B As B As B As B As B As B As B As B As B As B As B As B As B As B As B As B As B As B As B As B As B As B As B As B As B As B As B As B As B As B As B As B As B As B As B As B As B As B As B As B As B As B As B As B As B As B As B As B As B As B As B As B As B As B As B As", "substrate_atoms": 90, "positions_from_the_learned_potential_A": [[1.08, 5.24, 7.05], [3.3, 1.01, 7.45], [1.07, 2.3, 7.98], [0.78, 3.98, 8.16], [3.58, 4.01, 8.5], [1.28, 4.43, 9.86], [3.06, 4.56, 10.13], [3.35, 0.57, 10.22], [1.0, 1.8, 10.94], [3.4, 3.5, 11.44], [1.17, 0.64, 13.31], [3.55, 4.67, 13.79], [1.2, 3.45, 14.44], [1.49, 1.75, 14.59], [3.27, 1.65, 14.91], [0.98, 1.2, 16.23], [3.78, 1.1, 16.55], [3.49, 5.1, 16.7], [1.26, 3.88, 17.35], [3.47, 2.21, 17.83], [1.09, 4.93, 20.16], [3.35, 1.01, 20.2], [1.18, 2.14, 21.06], [0.89, 3.8, 21.43], [3.79, 3.61, 22.07], [1.47, 4.2, 23.12], [3.19, 4.64, 23.39], [3.27, 0.43, 23.13], [0.91, 1.39, 23.7], [3.76, 4.13, 25.01], [1.08, 10.94, 7.05], [3.3, 6.71, 7.45], [1.07, 8.0, 7.98], [0.78, 9.69, 8.16], [3.58, 9.71, 8.5], [1.28, 10.13, 9.86], [3.06, 10.26, 10.13], [3.35, 6.27, 10.22], [1.0, 7.5, 10.94], [3.4, 9.2, 11.44], [1.17, 6.34, 13.31], [3.55, 10.37, 13.79], [1.2, 9.15, 14.44], [1.49, 7.45, 14.59], [3.27, 7.35, 14.91], [0.98, 6.9, 16.23], [3.78, 6.8, 16.55], [3.49, 10.8, 16.7], [1.26, 9.58, 17.35], [3.47, 7.91, 17.83], [1.05, 10.77, 19.64], [3.32, 6.72, 20.25], [1.06, 7.95, 20.76], [0.72, 9.64, 20.88], [3.53, 9.7, 21.12], [1.23, 10.2, 22.51], [3.03, 10.24, 22.79], [3.4, 6.28, 23.0], [0.98, 7.65, 23.71], [3.37, 9.04, 23.94], [1.08, 16.64, 7.05], [3.3, 12.41, 7.45], [1.07, 13.7, 7.98], [0.78, 15.39, 8.16], [3.58, 15.41, 8.5], [1.28, 15.83, 9.86], [3.06, 15.96, 10.13], [3.35, 11.97, 10.22], [1.0, 13.2, 10.94], [3.4, 14.9, 11.44], [1.17, 12.04, 13.31], [3.55, 16.07, 13.79], [1.2, 14.85, 14.44], [1.49, 13.15, 14.59], [3.27, 13.05, 14.91], [0.98, 12.6, 16.23], [3.78, 12.5, 16.55], [3.49, 16.5, 16.7], [1.26, 15.28, 17.35], [3.47, 13.61, 17.83], [1.08, 16.51, 19.68], [3.27, 12.39, 20.08], [1.03, 13.67, 20.7], [0.73, 15.35, 20.91], [3.55, 15.47, 21.21], [1.24, 15.82, 22.57], [3.03, 15.83, 22.91], [3.32, 11.93, 22.87], [0.93, 13.1, 23.48], [3.37, 14.61, 24.04], [0.61, 2.57, 48.42], [4.22, 0.86, 48.95], [3.18, 0.85, 47.08], [2.05, 2.56, 47.05], [0.89, 2.56, 45.33], [4.33, 0.85, 45.35], [3.19, 0.85, 43.64], [2.04, 2.56, 43.64], [0.89, 2.56, 41.93], [4.34, 0.85, 41.93], [3.19, 0.85, 40.22], [2.04, 2.56, 40.22], [0.89, 2.56, 38.52], [4.34, 0.85, 38.52], [3.19, 0.85, 36.81], [2.04, 2.56, 36.81], [0.89, 2.56, 35.1], [4.34, 0.85, 35.1], [3.19, 0.85, 33.39], [2.04, 2.56, 33.39], [0.89, 2.56, 31.68], [4.34, 0.85, 31.68], [3.17, 0.86, 30.0], [2.03, 2.58, 29.97], [0.87, 2.58, 28.27], [4.35, 0.86, 28.29], [2.91, 0.84, 26.91], [1.95, 2.54, 26.53], [0.61, 5.99, 48.42], [4.22, 4.28, 48.95], [3.18, 4.27, 47.08], [2.05, 5.98, 47.05], [0.89, 5.98, 45.33], [4.33, 4.27, 45.35], [3.19, 4.27, 43.64], [2.04, 5.98, 43.64], [0.89, 5.98, 41.93], [4.34, 4.27, 41.93], [3.19, 4.27, 40.22], [2.04, 5.98, 40.22], [0.89, 5.98, 38.52], [4.34, 4.27, 38.52], [3.19, 4.27, 36.81], [2.04, 5.98, 36.81], [0.89, 5.98, 35.1], [4.34, 4.27, 35.1], [3.19, 4.27, 33.39], [2.04, 5.98, 33.39], [0.89, 5.98, 31.68], [4.34, 4.27, 31.68], [3.2, 4.28, 29.92], [2.03, 5.98, 29.96], [0.9, 5.97, 28.23], [4.32, 4.28, 28.14], [3.15, 4.26, 26.31], [1.97, 6.02, 26.44], [0.61, 9.41, 48.42], [4.22, 7.7, 48.95], [3.18, 7.69, 47.08], [2.05, 9.4, 47.05], [0.89, 9.4, 45.33], [4.33, 7.69, 45.35], [3.19, 7.69, 43.64], [2.04, 9.4, 43.64], [0.89, 9.4, 41.93], [4.34, 7.69, 41.93], [3.19, 7.69, 40.22], [2.04, 9.4, 40.22], [0.89, 9.4, 38.52], [4.34, 7.69, 38.52], [3.19, 7.69, 36.81], [2.04, 9.4, 36.81], [0.89, 9.4, 35.1], [4.34, 7.69, 35.1], [3.19, 7.69, 33.39], [2.04, 9.4, 33.39], [0.89, 9.4, 31.68], [4.34, 7.69, 31.68], [3.18, 7.69, 30.0], [2.04, 9.4, 29.99], [0.89, 9.4, 28.3], [4.36, 7.69, 28.28], [2.92, 7.71, 26.91], [1.94, 9.42, 26.45], [0.61, 12.83, 48.42], [4.22, 11.12, 48.95], [3.18, 11.11, 47.08], [2.05, 12.82, 47.05], [0.89, 12.82, 45.33], [4.33, 11.11, 45.35], [3.19, 11.11, 43.64], [2.04, 12.82, 43.64], [0.89, 12.82, 41.93], [4.34, 11.11, 41.93], [3.19, 11.11, 40.22], [2.04, 12.82, 40.22], [0.89, 12.82, 38.52], [4.34, 11.11, 38.52], [3.19, 11.11, 36.81], [2.04, 12.82, 36.81], [0.89, 12.82, 35.1], [4.34, 11.11, 35.1], [3.19, 11.11, 33.39], [2.04, 12.82, 33.39], [0.89, 12.82, 31.68], [4.34, 11.11, 31.68], [3.17, 11.11, 30.01], [2.03, 12.83, 29.99], [0.88, 12.82, 28.29], [4.35, 11.11, 28.31], [2.93, 11.1, 26.93], [1.96, 12.81, 26.51], [0.61, 16.25, 48.42], [4.22, 14.54, 48.95], [3.18, 14.53, 47.08], [2.05, 16.24, 47.05], [0.89, 16.24, 45.33], [4.33, 14.53, 45.35], [3.19, 14.53, 43.64], [2.04, 16.24, 43.64], [0.89, 16.24, 41.93], [4.34, 14.53, 41.93], [3.19, 14.53, 40.22], [2.04, 16.24, 40.22], [0.89, 16.24, 38.52], [4.34, 14.53, 38.52], [3.19, 14.53, 36.81], [2.04, 16.24, 36.81], [0.89, 16.24, 35.1], [4.34, 14.53, 35.1], [3.19, 14.53, 33.39], [2.04, 16.24, 33.39], [0.89, 16.24, 31.68], [4.34, 14.53, 31.68], [3.18, 14.54, 30.0], [2.04, 16.25, 29.98], [0.89, 16.25, 28.27], [4.35, 14.55, 28.27], [2.93, 14.55, 26.86], [1.93, 16.25, 26.41]], "relaxed_positions_A": [[1.08, 5.24, 7.05], [3.3, 1.01, 7.45], [1.07, 2.3, 7.98], [0.78, 3.98, 8.16], [3.58, 4.01, 8.5], [1.28, 4.43, 9.86], [3.06, 4.56, 10.13], [3.35, 0.57, 10.22], [1.0, 1.8, 10.94], [3.4, 3.5, 11.44], [1.17, 0.64, 13.31], [3.55, 4.67, 13.79], [1.2, 3.45, 14.44], [1.49, 1.75, 14.59], [3.27, 1.65, 14.91], [0.98, 1.2, 16.23], [3.78, 1.1, 16.55], [3.49, 5.1, 16.7], [1.26, 3.88, 17.35], [3.47, 2.21, 17.83], [1.08, 4.92, 20.12], [3.33, 1.03, 20.2], [1.16, 2.14, 21.05], [0.88, 3.8, 21.42], [3.78, 3.63, 22.04], [1.47, 4.22, 23.1], [3.18, 4.65, 23.39], [3.24, 0.45, 23.11], [0.86, 1.41, 23.68], [3.77, 4.12, 24.99], [1.08, 10.94, 7.05], [3.3, 6.71, 7.45], [1.07, 8.0, 7.98], [0.78, 9.69, 8.16], [3.58, 9.71, 8.5], [1.28, 10.13, 9.86], [3.06, 10.26, 10.13], [3.35, 6.27, 10.22], [1.0, 7.5, 10.94], [3.4, 9.2, 11.44], [1.17, 6.34, 13.31], [3.55, 10.37, 13.79], [1.2, 9.15, 14.44], [1.49, 7.45, 14.59], [3.27, 7.35, 14.91], [0.98, 6.9, 16.23], [3.78, 6.8, 16.55], [3.49, 10.8, 16.7], [1.26, 9.58, 17.35], [3.47, 7.91, 17.83], [1.03, 10.79, 19.61], [3.31, 6.7, 20.24], [1.05, 7.95, 20.69], [0.71, 9.63, 20.84], [3.52, 9.7, 21.1], [1.22, 10.18, 22.47], [3.02, 10.23, 22.77], [3.39, 6.29, 22.96], [0.97, 7.63, 23.69], [3.37, 9.04, 23.92], [1.08, 16.64, 7.05], [3.3, 12.41, 7.45], [1.07, 13.7, 7.98], [0.78, 15.39, 8.16], [3.58, 15.41, 8.5], [1.28, 15.83, 9.86], [3.06, 15.96, 10.13], [3.35, 11.97, 10.22], [1.0, 13.2, 10.94], [3.4, 14.9, 11.44], [1.17, 12.04, 13.31], [3.55, 16.07, 13.79], [1.2, 14.85, 14.44], [1.49, 13.15, 14.59], [3.27, 13.05, 14.91], [0.98, 12.6, 16.23], [3.78, 12.5, 16.55], [3.49, 16.5, 16.7], [1.26, 15.28, 17.35], [3.47, 13.61, 17.83], [1.05, 16.52, 19.66], [3.25, 12.39, 20.08], [1.01, 13.68, 20.66], [0.7, 15.36, 20.87], [3.52, 15.48, 21.19], [1.21, 15.83, 22.54], [3.0, 15.85, 22.89], [3.29, 11.93, 22.85], [0.9, 13.11, 23.46], [3.34, 14.61, 23.99], [0.63, 2.57, 48.44], [4.25, 0.86, 48.97], [3.21, 0.85, 47.1], [2.07, 2.56, 47.07], [0.91, 2.56, 45.35], [4.36, 0.85, 45.37], [3.21, 0.85, 43.66], [2.07, 2.56, 43.66], [0.92, 2.56, 41.95], [4.36, 0.85, 41.95], [3.21, 0.85, 40.24], [2.07, 2.56, 40.24], [0.92, 2.56, 38.54], [4.36, 0.85, 38.54], [3.21, 0.85, 36.83], [2.07, 2.56, 36.83], [0.92, 2.56, 35.12], [4.36, 0.85, 35.12], [3.21, 0.85, 33.41], [2.07, 2.56, 33.41], [0.92, 2.56, 31.7], [4.36, 0.85, 31.7], [3.2, 0.86, 30.03], [2.06, 2.58, 29.99], [0.9, 2.57, 28.29], [4.36, 0.86, 28.32], [2.93, 0.83, 26.94], [1.94, 2.53, 26.49], [0.63, 5.99, 48.44], [4.25, 4.28, 48.97], [3.21, 4.27, 47.1], [2.07, 5.98, 47.07], [0.91, 5.98, 45.35], [4.36, 4.27, 45.37], [3.21, 4.27, 43.66], [2.07, 5.98, 43.66], [0.92, 5.98, 41.95], [4.36, 4.27, 41.95], [3.21, 4.27, 40.24], [2.07, 5.98, 40.24], [0.92, 5.98, 38.54], [4.36, 4.27, 38.54], [3.21, 4.27, 36.83], [2.07, 5.98, 36.83], [0.92, 5.98, 35.12], [4.36, 4.27, 35.12], [3.21, 4.27, 33.41], [2.07, 5.98, 33.41], [0.92, 5.98, 31.7], [4.36, 4.27, 31.7], [3.23, 4.28, 29.94], [2.06, 5.97, 29.97], [0.92, 5.98, 28.25], [4.34, 4.27, 28.14], [3.16, 4.25, 26.3], [1.96, 6.01, 26.41], [0.63, 9.41, 48.44], [4.25, 7.7, 48.97], [3.21, 7.69, 47.1], [2.07, 9.4, 47.07], [0.91, 9.4, 45.35], [4.36, 7.69, 45.37], [3.21, 7.69, 43.66], [2.07, 9.4, 43.66], [0.92, 9.4, 41.95], [4.36, 7.69, 41.95], [3.21, 7.69, 40.24], [2.07, 9.4, 40.24], [0.92, 9.4, 38.54], [4.36, 7.69, 38.54], [3.21, 7.69, 36.83], [2.07, 9.4, 36.83], [0.92, 9.4, 35.12], [4.36, 7.69, 35.12], [3.21, 7.69, 33.41], [2.07, 9.4, 33.41], [0.92, 9.4, 31.7], [4.36, 7.69, 31.7], [3.2, 7.68, 30.02], [2.06, 9.39, 30.01], [0.91, 9.4, 28.32], [4.37, 7.69, 28.3], [2.93, 7.7, 26.92], [1.93, 9.42, 26.45], [0.63, 12.83, 48.44], [4.25, 11.12, 48.97], [3.21, 11.11, 47.1], [2.07, 12.82, 47.07], [0.91, 12.82, 45.35], [4.36, 11.11, 45.37], [3.21, 11.11, 43.66], [2.07, 12.82, 43.66], [0.92, 12.82, 41.95], [4.36, 11.11, 41.95], [3.21, 11.11, 40.24], [2.07, 12.82, 40.24], [0.92, 12.82, 38.54], [4.36, 11.11, 38.54], [3.21, 11.11, 36.83], [2.07, 12.82, 36.83], [0.92, 12.82, 35.12], [4.36, 11.11, 35.12], [3.21, 11.11, 33.41], [2.07, 12.82, 33.41], [0.92, 12.82, 31.7], [4.36, 11.11, 31.7], [3.19, 11.11, 30.03], [2.06, 12.83, 30.0], [0.9, 12.82, 28.32], [4.37, 11.1, 28.34], [2.94, 11.09, 26.96], [1.98, 12.81, 26.5], [0.63, 16.25, 48.44], [4.25, 14.54, 48.97], [3.21, 14.53, 47.1], [2.07, 16.24, 47.07], [0.91, 16.24, 45.35], [4.36, 14.53, 45.37], [3.21, 14.53, 43.66], [2.07, 16.24, 43.66], [0.92, 16.24, 41.95], [4.36, 14.53, 41.95], [3.21, 14.53, 40.24], [2.07, 16.24, 40.24], [0.92, 16.24, 38.54], [4.36, 14.53, 38.54], [3.21, 14.53, 36.83], [2.07, 16.24, 36.83], [0.92, 16.24, 35.12], [4.36, 14.53, 35.12], [3.21, 14.53, 33.41], [2.07, 16.24, 33.41], [0.92, 16.24, 31.7], [4.36, 14.53, 31.7], [3.2, 14.54, 30.02], [2.06, 16.25, 30.0], [0.92, 16.26, 28.3], [4.37, 14.55, 28.3], [2.95, 14.55, 26.9], [1.94, 16.24, 26.4]], "largest_force_eV_per_A": 0.07}, "notes_on_the_results": {"warnings": ["Alone, the slab of BAs has states deep in its gap, as a face that isn't fully reconstructed does. Its bare levels, the dipole and the work may therefore be far from a real surface's, and so may the line-up where the crystals hardly bond."]}, "run_times": ["structure search with the learned potential PET-MAD and D3 (230 atoms): 466 s on 16 vCPUs (AMD EPYC).", "r²SCAN+rVV10 potentials and edges of a bulk crystal in our DFT code, 2 runs (2 to 20 atoms): 4 to 19 s each on 16 vCPUs (AMD EPYC).", "HSE06 band edges of a bulk crystal in our DFT code (20 atoms): 12 s on 60 vCPUs (AMD EPYC).", "HSE06 band edges of a bulk crystal in our DFT code (2 atoms): 8 s on 16 vCPUs (Intel Xeon).", "r²SCAN+rVV10 relaxation of a slab in our DFT code, 3 runs (90 to 230 atoms): 171 to 1,087 s each on 16 vCPUs (Intel Xeon).", "r²SCAN+rVV10 single point of a slab in our DFT code, 3 runs (90 to 230 atoms): 120 to 552 s each on 16 vCPUs (Intel Xeon)."]}